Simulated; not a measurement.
{"subject": "Diffusion of N along the Σ3 (111)[1-10] symmetric tilt boundary of Ta (bcc)", "series": ["Solutes and the host's own atoms diffusing along the Σ3 (111)[1-10] symmetric tilt boundary of Ta (bcc), in which the moving element changes", "Diffusion of N along grain boundaries of Ta (bcc), in which the boundary changes", "Diffusion of N along the Σ3 (111)[1-10] symmetric tilt boundary of metals, in which the host changes"], "method": "Plane-wave PAW r²SCAN, at a cutoff of 510 eV, with no spin–orbit coupling, zero-point energy, tunnelling or entropy. The periodic cell has 118 sites and one defect, 9.3 Å from its images. Its size is fixed, as are the atoms at its second boundary, 14.3 Å away. The perfect crystal's cell has 128 sites, and meshes that are about as dense. A learned potential proposed the defect's forms and the hops between them, some of several atoms at once, within about 4.5 Å of the boundary. An optimiser of ours then relaxed on r²SCAN's forces the forms that might be lowest, and the forms and saddles of the lowest routes, aiming at 0.03 eV/Å, on 6 k-points and with a Gaussian smearing of 0.25 eV. Those runs had no spin. Hops in which atoms pass from site to site in a ring round the cell were left out. Each relaxed hop was traced from end to end, in steps that move no atom by more than about 1 Å, so a short one may have no points but its ends and its top. No frequencies were calculated. Each energy is a single point on 30 k-points, with a search for lower electronic states, extrapolated from a smearing of 0.15 eV. There the program solves a few k-points and interpolates to the rest, and the search's trials take a coarser mesh. The other methods are such single points on r²SCAN's deciding structures, on 30 k-points, scaled to their own volume of Ta: PBEsol (480 eV, lengths × 0.9924) and RPBE (480 eV, lengths × 1.0104). Lengths, charges and moments are r²SCAN's. A route is a chain of hops that carries N on without end, at least partly along the named direction, and its migration barrier is its highest point over that defect's lowest form. Each activation energy counts from the lowest state in its own cell, so where the boundary binds the mover it can have a higher one than the crystal and still carry more. An activation energy adds the cost of forming that defect from the lowest state of N in the same cell, with the host's atoms taken from or given to the perfect crystal. N was made to travel only as an interstitial.", "known_errors": "In random cases without a gap, a second search, twice as hard and on another potential, changed the easiest direction's value by 0.03 eV on average (2% of the mean value), and by over 0.1 eV in 4 of 32, and the other direction's by 0.02 eV on average (1% of the mean value), and by over 0.1 eV in 3 of 32. In tests, mostly of metals' grain boundaries, a new search in a cell of about twice the area changed the easiest direction's value by 0.15 eV on average (8% of the mean value), and by over 0.1 eV in 7 of 12, and the other direction's by 0.13 eV on average (6% of the mean value), and by over 0.1 eV in 3 of 11. One ordered boundary or interface at 0 K isn't a real one, which is more disordered and has many routes.", "lab_check": "This sort missed its lab check, of activation energies in metals. Differences between guests in one metal were off by 0.41 eV, or 148% of their measured size. Differences between metals' self-diffusion were off by 0.50 eV, or 54% of their measured size. Most guests' measurements are of the triple product, which includes segregation, and were compared with the route's top over the guest in the perfect crystal. The median of three of our higher-energy boundaries stood for a polycrystal. Each was taken in its easiest direction, though a real polycrystal needs the harder ones too.", "clean_boundary": {"method": "r²SCAN", "crystal": "bcc", "sigma": 3, "disorientation_deg": 60.0, "energy_J_m2": 1.348, "excess_volume_A": 0.2, "work_of_separation_J_m2": 4.56, "roomiest_hole_radius_A": 2.12, "roomiest_hole_radius_in_the_bulk_A": 1.85, "repeat_in_coincidence_cells": 4, "found_by": "A search of 24,973 trials on interatomic potentials, ranked by the learned PET-MAD, varied the grains' slide, the boundary's number of atoms and its repeat, at the crystal's composition. r²SCAN relaxed the lowest candidates, and this is the lowest of those that ended soundly, or the simplest that ties with it."}, "in_the_perfect_crystal": [{"defect": "N on a site", "searched": {"PET-MAD": {"starts": 5, "forms": 1}, "r²SCAN": {"forms": 1}}, "forms": [{"form": "A", "N": {"neighbours_A": {"Ta": [2.11, 2.12, 2.12, 2.12, 2.12]}, "next_atom_beyond_those_A": 3.71, "Voronoi_volume_A3": 13.1, "from_the_nearest_Ta_site_A": 1.59, "Bader_charge_e": -1.74}, "over_the_lowest_form_eV": {"r²SCAN": 0.0}}], "lowest_form_over_the_lowest_state_of_N_here_eV": {"r²SCAN": 2.77, "PBEsol": 2.74, "RPBE": 2.51}}, {"defect": "N as an interstitial", "searched": {"PET-MAD": {"starts": 18, "forms": 1, "paths": 9}, "r²SCAN": {"forms": 1, "paths": 1}}, "forms": [{"form": "A", "N": {"neighbours_A": {"Ta": [2.02, 2.02, 2.22, 2.23, 2.23, 2.23]}, "next_atom_beyond_those_A": 3.7, "Voronoi_volume_A3": 10.0, "Bader_charge_e": -1.84}, "over_the_lowest_form_eV": {"r²SCAN": 0.0}}], "lowest_form_over_the_lowest_state_of_N_here_eV": {"r²SCAN": 0.0, "PBEsol": 0.0, "RPBE": 0.0}, "main_hops": [{"hop": 1, "between_forms": ["A", "A"], "atoms_that_move_A": [["N", 1.65]], "N_at_the_top": {"neighbours_A": {"Ta": [2.01, 2.01, 2.01, 2.01]}, "next_atom_beyond_those_A": 3.04, "Voronoi_volume_A3": 11.3, "Bader_charge_e": -1.7}, "top_over_its_two_ends_eV": {"r²SCAN": [1.55, 1.55]}, "top_over_the_lowest_form_eV": {"r²SCAN": 1.55}}], "lowest_route_in_any_direction": {"hops_in_a_repeat": 2, "repeat_A": 3.3, "highest_hop": 1, "migration_barrier_eV": {"r²SCAN": 1.55, "PBEsol": 1.55, "RPBE": 1.39}}}], "at_the_boundary": [{"defect": "N on a site", "searched": {"PET-MAD": {"starts": 27, "forms": 10}, "r²SCAN": {"forms": 2}}, "forms": [{"form": "A", "N": {"height_A": 3.25, "neighbours_A": {"Ta": [2.07, 2.07, 2.13, 2.15, 2.2]}, "next_atom_beyond_those_A": 2.95, "Voronoi_volume_A3": 11.8, "from_the_nearest_Ta_site_A": 1.42}, "over_the_lowest_form_eV": {"r²SCAN": 0.0}}, {"form": "B", "N": {"height_A": 4.23, "neighbours_A": {"Ta": [2.06, 2.07, 2.17, 2.18, 2.23, 2.25]}, "next_atom_beyond_those_A": 3.62, "Voronoi_volume_A3": 10.2, "from_the_nearest_Ta_site_A": 1.58}, "over_the_lowest_form_eV": {"r²SCAN": 0.06}}], "lowest_form_over_the_lowest_state_of_N_here_eV": {"r²SCAN": 0.98, "PBEsol": 0.96, "RPBE": 0.85}}, {"defect": "N as an interstitial", "searched": {"PET-MAD": {"starts": 81, "forms": 31, "paths": 606}, "r²SCAN": {"forms": 7, "paths": 7, "further_tops_looked_at": 9}}, "forms": [{"form": "A", "N": {"height_A": 4.16, "neighbours_A": {"Ta": [2.1, 2.12, 2.18, 2.18, 2.21, 2.21]}, "next_atom_beyond_those_A": 3.65, "Voronoi_volume_A3": 10.3}, "over_the_lowest_form_eV": {"r²SCAN": 0.0}}, {"form": "B", "N": {"height_A": 1.45, "neighbours_A": {"Ta": [2.09, 2.13, 2.14, 2.14, 2.19, 2.19]}, "next_atom_beyond_those_A": 3.6, "Voronoi_volume_A3": 10.1}, "over_the_lowest_form_eV": {"r²SCAN": 0.1}}, {"form": "C", "N": {"height_A": 3.26, "neighbours_A": {"Ta": [2.03, 2.03, 2.2, 2.21, 2.25, 2.28]}, "next_atom_beyond_those_A": 3.57, "Voronoi_volume_A3": 10.2}, "over_the_lowest_form_eV": {"r²SCAN": 1.06}}, {"form": "D", "N": {"height_A": 2.4, "neighbours_A": {"Ta": [1.99, 2.0, 2.16, 2.22, 2.28, 2.43]}, "next_atom_beyond_those_A": 3.45, "Voronoi_volume_A3": 10.3}, "over_the_lowest_form_eV": {"r²SCAN": 1.77}}], "lowest_form_over_the_lowest_state_of_N_here_eV": {"r²SCAN": 0.0, "PBEsol": 0.0, "RPBE": 0.0}, "main_hops": [{"hop": 1, "between_forms": ["A", "C"], "atoms_that_move_A": [["N", 1.66]], "N_at_the_top": {"height_A": 3.57, "neighbours_A": {"Ta": [2.02, 2.04, 2.1, 2.14]}, "next_atom_beyond_those_A": 2.72, "Voronoi_volume_A3": 11.7}, "top_over_its_two_ends_eV": {"r²SCAN": [2.03, 0.97]}, "top_over_the_lowest_form_eV": {"r²SCAN": 2.03}}, {"hop": 2, "between_forms": ["A", "A"], "atoms_that_move_A": [["N", 2.21]], "N_at_the_top": {"height_A": 4.43, "neighbours_A": {"Ta": [1.96, 2.03, 2.11]}, "next_atom_beyond_those_A": 2.6, "Voronoi_volume_A3": 12.6}, "top_over_its_two_ends_eV": {"r²SCAN": [2.03, 2.03]}, "top_over_the_lowest_form_eV": {"r²SCAN": 2.03}}, {"hop": 3, "between_forms": ["C", "D"], "atoms_that_move_A": [["N", 1.6]], "N_at_the_top": {"height_A": 2.89, "neighbours_A": {"Ta": [1.99, 1.99, 1.99, 2.03]}, "next_atom_beyond_those_A": 2.91, "Voronoi_volume_A3": 11.5}, "top_over_its_two_ends_eV": {"r²SCAN": [1.39, 0.67]}, "top_over_the_lowest_form_eV": {"r²SCAN": 2.45}}, {"hop": 4, "between_forms": ["D", "B"], "atoms_that_move_A": [["N", 1.6]], "N_at_the_top": {"height_A": 1.9, "neighbours_A": {"Ta": [1.99, 2.02, 2.16, 2.25, 2.44]}, "next_atom_beyond_those_A": 2.85, "Voronoi_volume_A3": 11.3}, "top_over_its_two_ends_eV": {"r²SCAN": [0.67, 2.35]}, "top_over_the_lowest_form_eV": {"r²SCAN": 2.45}}], "lowest_route_along_[1-10]": {"hops_in_a_repeat": 7, "repeat_A": {"[1-10]": 4.67, "[11-2]": 8.1}, "highest_hop": 4, "migration_barrier_eV": {"r²SCAN": 2.45, "PBEsol": 2.46, "RPBE": 2.22}}, "lowest_route_along_[11-2]": {"hops_in_a_repeat": 7, "repeat_A": {"[1-10]": 4.67, "[11-2]": 8.1}, "highest_hop": 4, "migration_barrier_eV": {"r²SCAN": 2.45, "PBEsol": 2.46, "RPBE": 2.22}}}], "result": {"in the perfect crystal": {"carried_in_r²SCAN_by": "N as an interstitial", "activation_energy_eV": {"r²SCAN": 1.55, "PBEsol": 1.55, "RPBE": 1.39}}, "along [1-10]": {"carried_in_r²SCAN_by": "N as an interstitial", "activation_energy_eV": {"r²SCAN": 2.45, "PBEsol": 2.46, "RPBE": 2.22}}, "along [11-2]": {"carried_in_r²SCAN_by": "N as an interstitial", "activation_energy_eV": {"r²SCAN": 2.45, "PBEsol": 2.46, "RPBE": 2.22}}, "segregation_energy_eV_negative_if_bound": {"r²SCAN": -0.66, "PBEsol": -0.68, "RPBE": -0.61}, "easiest_top_over_the_lowest_state_in_the_perfect_crystal_eV": {"r²SCAN": 1.79, "PBEsol": 1.78, "RPBE": 1.61}, "easiest_direction_less_the_perfect_crystal_eV": {"r²SCAN": 0.9, "PBEsol": 0.91, "RPBE": 0.83}, "agreement": "The methods agree on the sign. In r²SCAN, PBEsol and RPBE the activation energy is higher along the boundary. They span 0.08 eV, or 9% of the largest.", "with_the_segregation_energy_counted": {"about": "That difference plus the segregation energy is the change in the activation energy of the flux of N, while it's dilute and in equilibrium with the perfect crystal. A strongly bound one soon fills its sites, and then gains less.", "easiest_direction_less_the_perfect_crystal_eV": {"r²SCAN": 0.25, "PBEsol": 0.22, "RPBE": 0.22}, "agreement": "The methods agree on the sign. In r²SCAN, PBEsol and RPBE that flux has a higher activation energy along the boundary. They span 0.03 eV, or 12% of the largest."}, "log10_rates": {"about": "The common logarithm of (kT/h) exp(−E/kT), per second, with that activation energy as E. The prefactor is assumed, and entropies and correlation are left out, so it may be off by a few powers of ten.", "at_100_C": {"easiest direction": {"r²SCAN": -20.2, "PBEsol": -20.3, "RPBE": -17.1, "spread": 3.2}, "perfect crystal": {"r²SCAN": -8.0, "PBEsol": -8.0, "RPBE": -5.9, "spread": 2.1}}, "at_400_C": {"easiest direction": {"r²SCAN": -5.2, "PBEsol": -5.3, "RPBE": -3.5, "spread": 1.8}, "perfect crystal": {"r²SCAN": 1.5, "PBEsol": 1.5, "RPBE": 2.7, "spread": 1.2}}}}, "structures": {"of": "N as an interstitial, at the boundary, relaxed in r²SCAN", "cell_A": [[9.3474, 0.0, 0.0], [4.6737, 8.0951, 0.0], [0.0, 0.0, 28.5503]], "boundary_at_z_A": 14.28, "symbols": "Ta Ta Ta Ta Ta Ta Ta Ta Ta Ta Ta Ta Ta Ta Ta Ta Ta Ta Ta Ta Ta Ta Ta Ta Ta Ta Ta Ta Ta Ta Ta Ta Ta Ta Ta Ta Ta Ta Ta Ta Ta Ta Ta Ta Ta Ta Ta Ta Ta Ta Ta Ta Ta Ta Ta Ta Ta Ta Ta Ta Ta Ta Ta Ta Ta Ta Ta Ta Ta Ta Ta Ta Ta Ta Ta Ta Ta Ta Ta Ta Ta Ta Ta Ta Ta Ta Ta Ta Ta Ta Ta Ta Ta Ta Ta Ta Ta Ta Ta Ta Ta Ta Ta Ta Ta Ta Ta Ta Ta Ta Ta Ta Ta Ta Ta Ta Ta Ta N", "lowest_form_A": [[4.67, 2.7, 0.0], [2.17, 1.25, 0.0], [10.82, 6.25, 0.0], [4.67, 5.59, 0.0], [7.18, 1.25, 0.0], [7.87, 6.25, 0.0], [9.35, 3.69, 0.0], [0.0, 0.0, 1.42], [2.42, 4.0, 1.48], [4.67, 0.1, 1.48], [6.92, 4.0, 1.48], [2.42, 4.0, 27.08], [6.92, 4.0, 27.08], [4.67, 0.1, 27.08], [0.0, 0.0, 27.13], [6.9, 6.81, 2.46], [11.8, 6.8, 2.45], [9.36, 2.57, 2.45], [4.68, 2.69, 2.59], [9.35, 5.39, 2.67], [4.68, 5.35, 3.31], [6.98, 1.36, 3.29], [2.38, 1.36, 3.31], [0.01, -0.01, 4.26], [9.35, 8.05, 4.3], [11.66, 4.06, 4.3], [7.05, 4.07, 4.3], [9.37, 2.68, 5.22], [11.71, 6.74, 5.23], [6.99, 6.76, 5.26], [4.69, 2.69, 5.34], [9.35, 5.4, 6.07], [7.04, 1.34, 6.12], [2.36, 1.35, 6.19], [4.68, 5.37, 6.19], [2.34, 4.04, 7.14], [0.03, -0.02, 7.13], [7.03, 4.03, 7.14], [4.7, -0.01, 7.14], [7.03, 6.73, 8.12], [11.7, 6.69, 8.06], [9.4, 2.72, 8.06], [4.72, 2.67, 8.31], [9.33, 5.4, 8.95], [7.23, 1.22, 8.85], [2.32, 1.34, 9.04], [4.67, 5.41, 9.05], [2.34, 4.04, 9.99], [6.93, 3.95, 9.99], [4.72, 0.12, 9.99], [0.05, -0.03, 10.02], [11.65, 6.72, 10.95], [9.35, 2.74, 10.95], [7.03, 6.73, 11.0], [4.55, 2.77, 11.69], [9.31, 5.42, 11.7], [2.18, 1.29, 11.85], [4.64, 5.56, 11.85], [7.05, 1.32, 11.72], [11.52, 4.14, 12.84], [7.05, 4.14, 12.83], [9.29, 8.01, 12.83], [-0.06, 0.03, 12.87], [9.29, 5.43, 14.3], [11.8, 6.88, 14.29], [3.14, 1.88, 14.3], [9.28, 2.52, 14.29], [6.79, 6.87, 14.28], [6.09, 1.88, 14.26], [4.61, 4.44, 14.3], [-0.04, 0.02, 15.71], [11.54, 4.12, 15.78], [9.31, 8.02, 15.76], [7.05, 4.11, 15.76], [7.08, 1.31, 16.73], [2.19, 1.3, 16.75], [4.64, 5.54, 16.75], [9.31, 5.42, 16.9], [4.64, 2.72, 16.97], [9.31, 2.75, 17.6], [7.01, 6.74, 17.6], [11.62, 6.75, 17.6], [-0.03, 0.02, 18.56], [4.65, 0.06, 18.58], [6.95, 4.04, 18.58], [2.34, 4.04, 18.59], [4.65, 5.44, 19.53], [2.29, 1.35, 19.53], [7.01, 1.35, 19.53], [9.32, 5.41, 19.63], [4.65, 2.71, 20.35], [6.99, 6.76, 20.47], [11.66, 6.76, 20.47], [9.32, 2.71, 20.47], [2.32, 4.06, 21.42], [-0.02, 0.01, 21.42], [6.99, 4.06, 21.42], [4.65, 0.01, 21.42], [6.99, 1.36, 22.37], [2.32, 1.36, 22.37], [4.66, 5.4, 22.37], [9.33, 5.41, 22.49], [4.66, 2.71, 23.22], [6.97, 6.77, 23.31], [11.69, 6.76, 23.32], [9.33, 2.68, 23.32], [11.64, 4.07, 24.26], [7.03, 4.07, 24.25], [9.34, 8.06, 24.25], [-0.01, 0.0, 24.28], [2.36, 1.37, 25.24], [4.67, 5.36, 25.24], [6.97, 1.37, 25.24], [9.34, 5.4, 25.87], [4.67, 2.7, 25.96], [11.79, 6.81, 26.1], [9.34, 2.57, 26.1], [6.9, 6.81, 26.1], [5.78, 2.06, 10.11]], "top_of_the_easiest_route_A": [[4.67, 2.7, 0.0], [2.17, 1.25, 0.0], [10.82, 6.25, 0.0], [4.67, 5.59, 0.0], [7.18, 1.25, 0.0], [7.87, 6.25, 0.0], [9.35, 3.69, 0.0], [0.0, 0.0, 1.42], [2.42, 4.0, 1.48], [4.67, 0.1, 1.48], [6.92, 4.0, 1.48], [2.42, 4.0, 27.08], [6.92, 4.0, 27.08], [4.67, 0.1, 27.08], [0.0, 0.0, 27.13], [6.9, 6.8, 2.45], [11.79, 6.8, 2.45], [9.34, 2.57, 2.45], [4.67, 2.68, 2.59], [9.35, 5.39, 2.68], [4.67, 5.34, 3.3], [6.98, 1.35, 3.3], [2.36, 1.35, 3.3], [-0.01, -0.02, 4.27], [9.34, 8.04, 4.29], [11.64, 4.05, 4.29], [7.04, 4.05, 4.29], [9.34, 2.65, 5.23], [11.7, 6.73, 5.23], [6.98, 6.73, 5.23], [4.66, 2.67, 5.32], [9.34, 5.36, 6.05], [7.0, 1.31, 6.17], [2.33, 1.32, 6.18], [4.66, 5.36, 6.17], [2.32, 4.01, 7.12], [-0.01, -0.04, 7.12], [7.0, 4.01, 7.12], [4.66, -0.04, 7.12], [7.0, 6.7, 8.07], [11.66, 6.7, 8.07], [9.33, 2.66, 8.07], [4.65, 2.65, 8.19], [9.33, 5.35, 8.93], [7.01, 1.28, 9.01], [2.3, 1.29, 9.02], [4.65, 5.37, 9.01], [2.35, 3.98, 9.95], [6.95, 3.97, 9.94], [4.64, -0.02, 9.96], [-0.02, -0.06, 9.98], [11.63, 6.66, 10.94], [9.32, 2.68, 10.93], [7.03, 6.67, 10.94], [4.62, 2.63, 11.54], [9.33, 5.32, 11.69], [2.18, 1.24, 11.8], [4.66, 5.46, 11.8], [7.07, 1.21, 11.75], [11.59, 4.04, 12.78], [7.08, 3.99, 12.74], [9.26, 7.91, 12.79], [-0.05, -0.07, 12.82], [9.37, 5.35, 14.29], [11.84, 6.78, 14.27], [3.13, 1.78, 14.27], [9.38, 2.44, 14.16], [6.78, 6.77, 14.33], [6.12, 1.69, 14.2], [4.67, 4.28, 14.23], [0.0, 0.03, 15.68], [11.65, 4.11, 15.74], [9.34, 7.99, 15.76], [7.13, 3.85, 15.61], [7.1, 1.2, 16.72], [2.24, 1.39, 16.76], [4.88, 5.55, 16.66], [9.37, 5.43, 16.91], [4.72, 2.72, 16.96], [9.33, 2.78, 17.57], [7.07, 6.96, 17.79], [11.74, 6.74, 17.59], [-0.01, 0.08, 18.58], [4.73, 0.11, 18.6], [7.0, 4.04, 18.6], [2.39, 4.1, 18.55], [4.72, 5.48, 19.5], [2.33, 1.42, 19.55], [7.04, 1.38, 19.52], [9.36, 5.45, 19.63], [4.71, 2.75, 20.35], [7.03, 6.8, 20.57], [11.71, 6.78, 20.47], [9.34, 2.76, 20.48], [2.35, 4.08, 21.4], [0.01, 0.04, 21.43], [7.02, 4.08, 21.42], [4.7, 0.04, 21.44], [7.02, 1.37, 22.38], [2.35, 1.39, 22.38], [4.69, 5.42, 22.36], [9.36, 5.42, 22.49], [4.69, 2.72, 23.23], [7.0, 6.78, 23.33], [11.72, 6.78, 23.32], [9.35, 2.7, 23.33], [11.66, 4.09, 24.25], [7.05, 4.08, 24.26], [9.36, 8.08, 24.26], [0.0, 0.02, 24.28], [2.37, 1.38, 25.24], [4.68, 5.37, 25.24], [6.98, 1.38, 25.25], [9.35, 5.4, 25.86], [4.68, 2.71, 25.96], [11.8, 6.81, 26.1], [9.35, 2.58, 26.11], [6.91, 6.82, 26.1], [7.26, 5.75, 16.18]]}, "run_times": ["search for forms and paths on the learned potential PET-MAD, 14 runs (118 to 129 atoms): 2 to 319 s each on 8 vCPUs (AMD EPYC, Intel Xeon).", "search for forms and paths on the learned potential PET-MAD (119 atoms): 5,075 s on 16 vCPUs (AMD EPYC).", "r²SCAN relaxations of forms, paths and saddles in the DFT code, in which at least one calculation stopped for want of memory, 25 runs: 349 to 998 s each on 8 vCPUs (AMD EPYC, Intel Xeon).", "r²SCAN relaxations of forms, paths and saddles in the DFT code, 25 runs (118 to 129 atoms): 276 to 2,785 s each on 16 vCPUs (AMD EPYC, Intel Xeon).", "r²SCAN single point, with a search for lower electronic states, in the DFT code, 14 runs (118 to 129 atoms): 52 to 111 s each on one H100.", "PBEsol stresses of the perfect crystal, for its lattice, in the DFT code (1 atoms): 38 s on 16 vCPUs (Intel Xeon).", "PBEsol single point, with a search for lower electronic states, in the DFT code, 10 runs (118 to 129 atoms): 18 to 47 s each on one H100.", "RPBE stresses of the perfect crystal, for its lattice, in the DFT code (1 atoms): 9 s on 16 vCPUs (Intel Xeon).", "RPBE single point, with a search for lower electronic states, in the DFT code, 10 runs (118 to 129 atoms): 19 to 46 s each on one H100.", "r²SCAN single point, with a search for lower electronic states, in the DFT code (119 atoms): 2,463 s on 16 vCPUs (AMD EPYC)."]}